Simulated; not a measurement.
{"series": "Paramagnetic pairs with Si on a site of B in bulk hexagonal BN, at the charge +1", "what_changes": "its partner (a small v is a vacancy)", "about": "These values are gathered from the members' own records, and the series may have further members that aren't given here. A pair of members is compared in the methods that have both. The methods disagree on it if two put it in opposite orders, each by more than any stated margin, and it's otherwise too close to tell if one is within that margin. Signs are counted likewise. A percentage is null where the mean size is within the margin. Agreement between methods doesn't show that they're right.", "quantities": [{"quantity": "the principal hyperfine coupling of ¹¹B, for the shell and along the axis where it's largest in HSE06, in MHz", "methods_and_checks": ["These are calculated by DFT in VASP, in HSE06, a dielectric-dependent PBE0, r²SCAN and PBEsol, all at HSE06's static structure, with no spin–orbit coupling. Even in the hybrids, a small isotropic part can be off by tens of per cent or more for that reason, as each record's tests on radicals show. Each cell has one k-point. For the same spin density a coupling goes as 1/S. Against measured couplings, HSE06's median error in size was 7% for nuclei other than transition-metal guests' own, which passed our check, and 39% for those, which missed it: d³ and d⁵ ions were too small, and the d⁷ and d⁸ ions of Co, Ni and Cu too large."], "members": [{"member": "Be_B, S = 1/2", "HSE06": -24.8, "DD-PBE0": -25.6, "r²SCAN": -21.5, "PBEsol": -11.9}, {"member": "C_B, S = 1/2", "HSE06": -3.57, "DD-PBE0": -3.57, "r²SCAN": -3.59, "PBEsol": -3.32}, {"member": "C_N, S = 1/2", "HSE06": -23.8, "DD-PBE0": -23.9, "r²SCAN": -25.6, "PBEsol": -18.5}, {"member": "H_i, S = 1/2", "note": "never the lowest charge", "HSE06": -3.51, "DD-PBE0": -3.5, "r²SCAN": -3.53, "PBEsol": -3.23}, {"member": "Mg_B, S = 1/2", "HSE06": -25.9, "DD-PBE0": -26.2, "r²SCAN": -28.6, "PBEsol": -18.2}, {"member": "O_N, S = 1/2", "HSE06": -3.35, "DD-PBE0": -3.34, "r²SCAN": -3.34, "PBEsol": -3.09}, {"member": "Si_B, S = 1/2", "HSE06": -2.72, "DD-PBE0": -2.73, "r²SCAN": -2.63, "PBEsol": -2.51}, {"member": "v_N, S = 1/2", "HSE06": 220.0, "DD-PBE0": 221.0, "r²SCAN": 235.0, "PBEsol": 197.0}], "agreement": {"margin": 1.0, "all methods": {"on_each_member's_sign": {"agree": 8, "disagree": 0}, "on_each_pair's_order": {"agree": 19, "disagree": 1, "too_close_to_tell": 8}}, "DD-PBE0 against HSE06": {"on_each_member's_sign": {"agree": 8, "disagree": 0}, "on_each_pair's_order": {"agree": 20, "disagree": 0, "too_close_to_tell": 8}, "mean_difference": -0.0237, "mean_absolute_difference_as_percent_of_the_mean_size": 0.7, "mean_absolute_difference_in_changes_between_members_as_percent_of_their_mean_size": 0.8}, "r²SCAN against HSE06": {"on_each_member's_sign": {"agree": 8, "disagree": 0}, "on_each_pair's_order": {"agree": 21, "disagree": 0, "too_close_to_tell": 7}, "mean_difference": 1.73, "mean_absolute_difference_as_percent_of_the_mean_size": 7.5, "mean_absolute_difference_in_changes_between_members_as_percent_of_their_mean_size": 7.9}, "PBEsol against HSE06": {"on_each_member's_sign": {"agree": 8, "disagree": 0}, "on_each_pair's_order": {"agree": 20, "disagree": 0, "too_close_to_tell": 8}, "mean_difference": 0.488, "mean_absolute_difference_as_percent_of_the_mean_size": 16.2, "mean_absolute_difference_in_changes_between_members_as_percent_of_their_mean_size": 16.1}}}, {"quantity": "the principal hyperfine coupling of ¹⁴N, for the shell and along the axis where it's largest in HSE06, in MHz", "methods_and_checks": ["These are calculated by DFT in VASP, in HSE06, a dielectric-dependent PBE0, r²SCAN and PBEsol, all at HSE06's static structure, with no spin–orbit coupling. Even in the hybrids, a small isotropic part can be off by tens of per cent or more for that reason, as each record's tests on radicals show. Each cell has one k-point. For the same spin density a coupling goes as 1/S. Against measured couplings, HSE06's median error in size was 7% for nuclei other than transition-metal guests' own, which passed our check, and 39% for those, which missed it: d³ and d⁵ ions were too small, and the d⁷ and d⁸ ions of Co, Ni and Cu too large."], "members": [{"member": "Be_B, S = 1/2", "HSE06": 72.5, "DD-PBE0": 74.6, "r²SCAN": 67.9, "PBEsol": 36.4}, {"member": "C_B, S = 1/2", "HSE06": 29.7, "DD-PBE0": 29.8, "r²SCAN": 30.9, "PBEsol": 28.0}, {"member": "C_N, S = 1/2", "HSE06": 6.51, "DD-PBE0": 6.48, "r²SCAN": 8.07, "PBEsol": 6.26}, {"member": "H_i, S = 1/2", "note": "never the lowest charge", "HSE06": 43.3, "DD-PBE0": 43.4, "r²SCAN": 46.3, "PBEsol": 42.6}, {"member": "Mg_B, S = 1/2", "HSE06": 115.0, "DD-PBE0": 116.0, "r²SCAN": 128.0, "PBEsol": 87.4}, {"member": "O_N, S = 1/2", "HSE06": 27.3, "DD-PBE0": 27.4, "r²SCAN": 30.8, "PBEsol": 25.1}, {"member": "Si_B, S = 1/2", "HSE06": 28.3, "DD-PBE0": 28.4, "r²SCAN": 30.9, "PBEsol": 27.3}, {"member": "v_N, S = 1/2", "HSE06": 18.4, "DD-PBE0": 18.5, "r²SCAN": 19.6, "PBEsol": 16.1}], "agreement": {"margin": 1.0, "all methods": {"on_each_member's_sign": {"agree": 8, "disagree": 0}, "on_each_pair's_order": {"agree": 24, "disagree": 1, "too_close_to_tell": 3}}, "DD-PBE0 against HSE06": {"on_each_member's_sign": {"agree": 8, "disagree": 0}, "on_each_pair's_order": {"agree": 27, "disagree": 0, "too_close_to_tell": 1}, "mean_difference": 0.446, "mean_absolute_difference_as_percent_of_the_mean_size": 1.1, "mean_absolute_difference_in_changes_between_members_as_percent_of_their_mean_size": 1.8}, "r²SCAN against HSE06": {"on_each_member's_sign": {"agree": 8, "disagree": 0}, "on_each_pair's_order": {"agree": 25, "disagree": 0, "too_close_to_tell": 3}, "mean_difference": 2.68, "mean_absolute_difference_as_percent_of_the_mean_size": 9.0, "mean_absolute_difference_in_changes_between_members_as_percent_of_their_mean_size": 13.1}, "PBEsol against HSE06": {"on_each_member's_sign": {"agree": 8, "disagree": 0}, "on_each_pair's_order": {"agree": 25, "disagree": 1, "too_close_to_tell": 2}, "mean_difference": -8.98, "mean_absolute_difference_as_percent_of_the_mean_size": 21.1, "mean_absolute_difference_in_changes_between_members_as_percent_of_their_mean_size": 36.1}}}]}